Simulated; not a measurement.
{"property": "nucleation of a metal on a surface: a small cluster, flat against heaped", "metal": "Rh", "atoms": 3, "substrate": "Pt(111)", "series": ["Rh clusters on Pt(111), by the number of atoms", "Clusters of 3 atoms on Pt(111), by the metal", "Clusters of 3 Rh atoms, by the substrate"], "slab": "The slab was cut from the bulk crystal, and its lowest 32 atoms are held. Its cell has 64 atoms.", "method": "Plane-wave PAW DFT, with a dipole correction, a 3×3 k-mesh and 0.15 eV of Gaussian smearing, from which the energies are extrapolated to none. r²SCAN+rVV10 (cutoff 570 eV) chose the structures. RPBE (420 eV) and PBEsol (420 eV) relaxed those again wherever they give a value, with no wider search. Each of these has its own lattice constant. In the DFT code each final energy had a search for lower electronic states with collinear spins, which doesn't try every magnetic order. There is no spin–orbit, zero-point or thermal term, and no vibrations were calculated. The free atom is in each method's lowest state, which needn't be the real atom's.", "search": "The learned potentials PET-MAD-S v1.6.0 and PET-OMat-S v1.0.0 (with D3) relaxed 200 random, grown and altered starts, and any that split or came within 4.3 Å of its periodic image was dropped. r²SCAN+rVV10 at 450 eV on a 2×2 k-mesh shifted off Γ began to relax 11 of their low structures, and went on with 6, of which 3 had the full settings. A potential also chose some of the relaxations' steps, but every structure here ends on DFT's own forces (at most 0.06 eV/Å, or 0.08 in the other relaxed methods).", "definitions": "A cluster is heaped if an atom sits on top of others, or stands over 1.2 Å above one and clearly further from the slab, so an upright one counts. Any other is called flat, and can be tilted, puckered or even three-dimensional. Either may be a saddle. One under which a bond of the slab has parted counts apart, as reacted. Reactions, alloying and defects weren't searched for. But for their difference, the energies are of the lower of flat and heaped, and a positive binding is a gain.", "known_errors": "This method missed our own marks against measurements. In r²SCAN+rVV10, dimers' binding on metals had a median error of 47% (0.09 eV; always guessing the measured median gives 34%), too strong in 6 of 14, with the right sign in 10 of 11 changes over 0.1 eV. Lone atoms' binding, nearly all on metals, had a median error of 26% (0.53 eV; always guessing the measured median gives 15%), too strong in 21 of 26, with the right sign in 48 of 62 changes over 0.1 eV. Whether the flat cluster of six is the lower gave the observed wetting in 50 of 59 pairs, and wrongly said 'wets' in 9 and 'does not wet' in 0, while guessing that metals alone are wetted gets 50. No nitride, silica or passivated face was among these. A search of twice the effort from another seed, on 25 random pairs of this sort, ended over 0.1 eV lower for 8 of 129 structures and as much higher for 1 (by at most 1.2 eV, or 11% of that one's binding against free atoms). It found 6 forms that the first hadn't, and missed 3. With a denser mesh (and a metal one layer thicker) or a wider sheet, the binding per atom of 12 clusters of four against free atoms moved by at most 0.09 eV (2%). Heaped less flat moved by at most 0.11 eV (10% of its mean size), but for one case whose new search missed the lowest heap, by 2.0 eV.", "doubts": ["Some of these results are doubtful; see the notes after them."], "energies_eV": {"heaped less flat, for the whole cluster (positive if flat is lower)": {"r²SCAN+rVV10": 2.16, "RPBE": 1.59, "PBEsol": 1.9}, "binding per atom, against lone adatoms": {"r²SCAN+rVV10": 0.55, "RPBE": 0.41, "PBEsol": 0.56}, "binding of the last atom, against a lone adatom": {"r²SCAN+rVV10": 0.94, "RPBE": 0.7, "PBEsol": 0.96}, "energy per atom over the bulk metal": {"r²SCAN+rVV10": 1.07, "RPBE": 0.97, "PBEsol": 1.31}, "binding per atom, against free atoms": {"r²SCAN+rVV10": 4.72, "RPBE": 4.01, "PBEsol": 5.36}}, "agreement_on_the_sign": {"heaped less flat, for the whole cluster (positive if flat is lower)": "all 3 methods agree", "binding per atom, against lone adatoms": "all 3 methods agree"}, "changes_of_form": ["Of the heaped structures that r²SCAN+rVV10 followed, 3 became flat. So the one that is given may be barely stable, or a saddle.", "The methods' values for the heaped cluster are of unlike magnetic states, whose atoms' moments sum to 4.8 μB in r²SCAN+rVV10, 1.9 μB in RPBE and 0.9 μB in PBEsol."], "structures_in_r²SCAN+rVV10": {"surface_cell_ang": [[11.1, 0.0], [5.55, 9.62]], "flat": {"shape": "planar", "raised_atoms": 0, "distances_between_neighbours_ang": [2.57, 2.57, 2.57], "each_atom's_nearest_in_the_slab_ang": ["Pt 2.58, Pt 2.58, Pt 2.64", "Pt 2.58, Pt 2.58, Pt 2.64", "Pt 2.58, Pt 2.58, Pt 2.64"], "heights_over_the_clean_slab's_highest_atom_but_H_ang": [2.0, 2.0, 2.0], "largest_move_of_a_slab_atom_but_H_ang": 0.13, "bader_charge_e": 0.55, "atoms'_Hirshfeld_moments_muB": [1.4, 1.4, 1.4], "moment_of_the_cell_muB": 9.8, "work_function_eV": 4.78, "binding_within_the_cluster_lifted_off_and_frozen_eV": 5.31, "binding_of_that_frozen_cluster_to_the_slab_eV": 8.84, "distance_to_its_periodic_image_ang": 8.5, "atoms_from_its_middle_ang": ["Rh 0.00 1.49 0.00", "Rh -1.29 -0.74 0.00", "Rh 1.29 -0.74 0.00"], "nearest_slab_atoms_ang": ["Pt 0.00 -1.72 -2.01", "Pt -1.49 0.86 -2.01", "Pt 1.50 0.86 -2.01", "Pt -2.84 -1.64 -1.93", "Pt 2.84 -1.64 -1.93", "Pt 0.00 3.28 -1.93"]}, "heaped": {"shape": "planar", "raised_atoms": 1, "distances_between_neighbours_ang": [2.41, 2.42, 2.67], "each_atom's_nearest_in_the_slab_ang": ["Pt 2.49, Pt 2.59, Pt 2.61", "Pt 4.18", "Pt 2.49, Pt 2.59, Pt 2.61"], "heights_over_the_clean_slab's_highest_atom_but_H_ang": [1.93, 3.92, 1.93], "largest_move_of_a_slab_atom_but_H_ang": 0.14, "bader_charge_e": 0.49, "atoms'_Hirshfeld_moments_muB": [1.5, 1.9, 1.5], "moment_of_the_cell_muB": 12.5, "work_function_eV": 4.62, "binding_within_the_cluster_lifted_off_and_frozen_eV": 5.54, "binding_of_that_frozen_cluster_to_the_slab_eV": 6.45, "distance_to_its_periodic_image_ang": 8.4, "atoms_from_its_middle_ang": ["Rh 0.76 1.10 -0.66", "Rh -0.18 0.10 1.33", "Rh -0.58 -1.21 -0.66"], "nearest_slab_atoms_ang": ["Pt -1.97 -0.47 -2.59", "Pt -0.58 1.95 -2.59", "Pt 2.37 1.90 -2.53", "Pt -0.47 -3.00 -2.53", "Pt 1.04 -0.60 -2.61"]}}, "lone_adatom": {"binding_against_the_free_atom_eV": {"r²SCAN+rVV10": 4.17, "RPBE": 3.6, "PBEsol": 4.8}, "in_r²SCAN+rVV10": {"each_atom's_nearest_in_the_slab_ang": ["Pt 2.48, Pt 2.48, Pt 2.50"], "heights_over_the_clean_slab's_highest_atom_but_H_ang": [1.82], "largest_move_of_a_slab_atom_but_H_ang": 0.16, "bader_charge_e": 0.27, "atoms'_Hirshfeld_moments_muB": [1.2], "moment_of_the_cell_muB": 6.1, "work_function_eV": 5.19}}, "free_atom's_unpaired_electrons": {"r²SCAN+rVV10": 3.0, "RPBE": 3.0, "PBEsol": 3.0}, "bulk_metal_cohesive_energy_eV": {"r²SCAN+rVV10": 5.79, "RPBE": 4.99, "PBEsol": 6.68}, "clean_slab_in_r²SCAN+rVV10": {"work_function_eV": 5.83}, "other_runs": "Those of the lone adatom, the clean slab and the other references are in this pair's record of two atoms, and each smaller cluster's in its own.", "notes_on_the_results": {"doubts": ["Under the lone adatom, the slab's own moment changed by +5 μB in r²SCAN+rVV10.", "Under the flat cluster, the slab's own moment changed by +6 μB in r²SCAN+rVV10.", "Under the heaped cluster, the slab's own moment changed by +8 μB in r²SCAN+rVV10.", "The program questioned the state or energy of the flat cluster in r²SCAN+rVV10 (unconfirmed_state) and the clean slab in r²SCAN+rVV10 (unconfirmed_nonmagnetic_state)."]}, "run_times": ["search for a cluster's structures on the learned potential PET-MAD-S v1.6.0 (67 atoms): 406 s on 8 vCPUs (AMD EPYC).", "search for a cluster's structures on the learned potential PET-OMat-S v1.0.0 (67 atoms): 308 s on 8 vCPUs (AMD EPYC).", "r²SCAN+rVV10 points of a first look at a cluster (first steps chosen on PET-MAD-S v1.6.0, corrected to them), in the DFT code, 4 runs (67 atoms): 352 to 445 s each on 8 vCPUs (AMD EPYC, Intel Xeon).", "r²SCAN+rVV10 points of a first look at a cluster (first steps chosen on PET-OMat-S v1.0.0, corrected to them), in the DFT code, 7 runs (67 atoms): 215 to 624 s each on 8 vCPUs (AMD EPYC, Intel Xeon).", "r²SCAN+rVV10 points that relax a cluster (first steps chosen on PET-OMat-S v1.0.0, corrected to them), in the DFT code, 5 runs (67 atoms): 136 to 1,420 s each on 8 vCPUs (AMD EPYC, Intel Xeon).", "r²SCAN+rVV10 points that relax a cluster, with the search for lower states (first steps chosen on PET-MAD-S v1.6.0, corrected to them), in the DFT code (67 atoms): 1,278 s on 16 vCPUs (AMD EPYC).", "r²SCAN+rVV10 points that relax a cluster, with the search for lower states (first steps chosen on PET-OMat-S v1.0.0, corrected to them), in the DFT code, 2 runs (67 atoms): 1,519 to 2,061 s each on 16 vCPUs (AMD EPYC).", "RPBE points that relax a cluster, with the search for lower states (first steps chosen on PET-MAD-S v1.6.0, corrected to them), in the DFT code (67 atoms): 726 s on 16 vCPUs (Intel Xeon).", "PBEsol points that relax a cluster, with the search for lower states (first steps chosen on PET-MAD-S v1.6.0, corrected to them), in the DFT code (67 atoms): 311 s on 16 vCPUs (AMD EPYC).", "r²SCAN+rVV10 single points of a cluster lifted off its slab, with the search for lower states, in the DFT code, 2 runs (3 atoms): 510 to 802 s each on 8 vCPUs (Intel Xeon).", "RPBE points that relax a cluster, with the search for lower states (first steps chosen on PET-OMat-S v1.0.0, corrected to them), in the DFT code (67 atoms): 710 s on 16 vCPUs (AMD EPYC).", "PBEsol points that relax a cluster, with the search for lower states (first steps chosen on PET-OMat-S v1.0.0, corrected to them), in the DFT code (67 atoms): 810 s on 16 vCPUs (Intel Xeon)."]}